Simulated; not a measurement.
{"reaction": "WBr5 + SiH3N(CH3)2 → W(N(CH3)2)Br4 + SiH3Br", "what": "Exchange of ligands in the gas: Br on W changes places with N(CH3)2 on the Si of SiH3N(CH3)2.", "about": "One reaction of two uncharged molecules in the gas. The first is a precursor for atomic layer or chemical vapour deposition, a fragment of one or the product of its earlier exchanges, and the other a co-reactant, etchant, by-product or radical that it may meet. Such reactions run where doses overlap, and are only analogues of those on a surface. The reaction was listed by rule, so the same pair may react faster in another way, and its molecules may never have been made. Each is taken as a monomer, though some, such as BH3 and many of Al's, dimerise. Formulas show which atoms are joined, and no multiple bonds.", "method": {"program": "PySCF 2.15.1, in Gaussian basis sets with density fitting. Elements beyond Kr have scalar-relativistic core potentials, and lighter ones no relativity.", "search": "The learned potential OrbMol-v2 searched each molecule's shapes, conformers and spins. It sought the path from random guesses with the bonds half made, and by drawing the free molecules together, and followed each saddle down on both sides. Isomers of one complex are taken to interconvert freely.", "structures": "The lowest few forms of each molecule and the lowest path's saddles were relaxed in ωB97X-D3(BJ), in def2-TZVP with def2-SVP on C and H. So were that path's intermediates, and the reactants' complex and the deepest one where the potential binds them by over 34 kJ/mol, in one whole spin. That functional also gave the harmonic vibrations (by finite differences), the dipoles, the Mayer bond orders and the Hirshfeld charges, whose free atoms are spherical, spin-restricted Hartree–Fock ones. A structure that is marked as repeated is ωB97X-V's instead, as are its vibrations.", "energies": "Single points on those structures in def2-TZVPD, with no counterpoise correction. ωB97M-V is the main method, and each molecule has the spin that is lowest in it. Open shells are unrestricted, and so is a singlet saddle, pair's complex or molecule with a partly filled d shell, where ωB97X-D3(BJ) finds that lower. Those states were tested for stability only in that functional, from which the others start. The d⁰ molecules of Cr, Ru and Os were tested too, unless a doubt says otherwise, but are taken as open shells only where all four functionals prefer that by 8 kJ/mol or more, since exact exchange favours it. Other singlet molecules are restricted and untested. r²SCAN has no exact exchange, and usually puts barriers too low. Spin–orbit coupling is left out, but for the levels of free O, OH and halogen atoms, which are from separate first-order PBE0 runs in our DFT code.", "thermal_terms": "Ideal gases at 1 bar, of rigid rotors with unscaled harmonic vibrations, each in one conformer. The entropy of modes under about 100 cm⁻¹ is damped by Grimme's formula. All the methods share these terms.", "rates": "Transition-state theory from the free reactants over each saddle, with Eckart's tunnelling. That is in series with their meeting, as hard spheres 5 Å across, and with the products' parting, by detailed balance with such a meeting (or for a single product, with its falling apart at kT/h). They're forward rates, in the limit of high pressure, with any complex in a steady state. An error of 10 kJ/mol changes one eightfold at 300 °C. The shared entropies' error can be tenfold too, and isn't in the spread."}, "known_errors": ["Against measurements on small molecules, ωB97M-V missed three of our five marks. Its reaction enthalpies are off by 7 kJ/mol on average (8%) in 27 cases with no transition metal, which passed, and by 20 (24%) in 14 with one, which missed. Its 16 rates of abstraction are off threefold on average, which passed. Its 12 other rates are off twentyfold, and their changes between like cases by 106%, which missed. The worst are its only two of transition metals: Ti(NMe2)4 with NH3 is ten million times too slow, for no known reason, and Fe(CO)4 with H2, which changes spin, 20,000 times too fast. Its 20 activation energies are off by 7 kJ/mol (42%), which missed. In that order CCSD(T), which lacks that Ti case, is off by 6%, 16%, elevenfold, eightfold and 21%. Four more cases have no calculated rate. Nearly all the rates are of silanes and germanes, and none is of Mo, W, Ru, Rh or Ir, nor of an exchange between centres, a silylation, an addition to an oxo or a transfer of O.", "In 47 random cases with a rate, most of them small, a separate search from other random starts gave one over ten times higher in 1 (2%), by 300,000 times, and over ten times lower in 2.", "DFT refines only the potential's lowest saddle for a stage, unless that fails. "], "molecules": {"WBr5": {"spin": "doublet", "reacting_bonds": ["W–Br 2.39 Å, order 1.20"], "charges_e": ["W +0.39"], "dipole_D": 1.19, "symmetry_number": 2}, "SiH3N(CH3)2": {"spin": "singlet", "reacting_bonds": ["Si–N 1.72 Å, order 1.11"], "charges_e": ["Si +0.34"], "dipole_D": 1.06, "symmetry_number": 1}, "W(N(CH3)2)Br4": {"spin": "doublet", "reacting_bonds": ["W–N 1.85 Å, order 1.39"], "charges_e": ["W +0.45"], "dipole_D": 5.65, "symmetry_number": 2}, "SiH3Br": {"spin": "singlet", "reacting_bonds": ["Si–Br 2.21 Å, order 1.13"], "charges_e": ["Si +0.31"], "dipole_D": 1.37, "symmetry_number": 3}}, "reaction_enthalpy_at_298_K_kJ_mol": {"ωB97M-V": -76.0, "PW6B95-D3(BJ)": -64.3, "PBE0-D3(BJ)": -69.3, "r²SCAN-D4": -66.5, "range": "11.7 kJ/mol, 17% of their mean size", "signs": "agree"}, "of_which_zero_point_kJ_mol": -0.1, "reaction_entropy_at_298_K_J_mol_K": -7.2, "ωB97M-V_reaction_free_energy_at_1_bar_kJ_mol": {"100 °C": -73.1, "200 °C": -72.0, "300 °C": -71.0, "400 °C": -69.9}, "paths": [{"whole_spin": "doublet", "tries": 152, "path": "The lowest found. A lower one may exist.", "stages": [{"repeated": "So it was repeated in ωB97X-V, which gave any structure and vibrations here. ", "saddle_between": "the reactants' complex and the products' complex, by descents on the potential, whose saddle is like this one", "imaginary_mode_cm-1": "159i", "enthalpy_over_the_free_reactants_at_298_K_kJ_mol": {"ωB97M-V": 1.1, "PW6B95-D3(BJ)": -2.5, "PBE0-D3(BJ)": 2.4, "r²SCAN-D4": 10.4, "range": "12.9 kJ/mol, of values near zero", "signs": "differ"}, "of_which_zero_point_kJ_mol": 8.0, "entropy_at_298_K_J_mol_K": -216.5, "parting": ["W–Br 2.66 Å, order 0.59", "Si–N 2.11 Å, order 0.54"], "forming": ["W–N 2.17 Å, order 0.64", "Si–Br 2.45 Å, order 0.69"], "charge_on_the_first_reactants_atoms_e": 0.0, "spin_on_them": 0.99, "structure_Å": "W 0.00 0.00 0.00; Br -0.20 -1.71 -2.03; Br 2.17 0.81 -0.86; Br -0.09 1.87 1.52; Br -2.13 -0.83 0.95; Br 1.14 -1.83 1.11; C -0.71 2.48 -1.73; H -1.25 3.02 -0.94; H 0.36 2.69 -1.64; H -1.06 2.84 -2.72; N -0.98 1.02 -1.65; C -2.46 0.87 -1.69; H -2.85 1.42 -2.56; H -2.74 -0.19 -1.78; H -2.91 1.28 -0.77; Si -0.31 0.26 -3.49; H 0.00 -0.72 -4.58; H 0.88 1.12 -3.44; H -1.53 0.90 -4.06"}], "lowest_complexes_found": [{"what": "the reactants' complex", "enthalpy_over_the_free_reactants_at_298_K_kJ_mol": {"ωB97M-V": -69.7, "PW6B95-D3(BJ)": -69.0, "PBE0-D3(BJ)": -65.5, "r²SCAN-D4": -55.0, "range": "14.7 kJ/mol, 23% of their mean size", "signs": "agree"}, "entropy_at_298_K_J_mol_K": -207.1, "parting": ["W–Br 2.44 Å, order 1.08", "Si–N 1.81 Å, order 0.86"], "forming": ["W–N 2.36 Å, order 0.39", "Si–Br 3.15 Å, order 0.08"], "charge_on_the_first_reactants_atoms_e": -0.14, "spin_on_them": 0.98}]}], "rates": {"°C": [100, 200, 300, 400], "log10_rate_constant_cm3_per_molecule_and_s": {"ωB97M-V": [-17.9, -17.7, -17.5, -17.3], "PW6B95-D3(BJ)": [-17.4, -17.3, -17.2, -17.1], "PBE0-D3(BJ)": [-18.1, -17.8, -17.6, -17.4], "r²SCAN-D4": [-19.2, -18.7, -18.3, -18.1], "range": [1.8, 1.4, 1.1, 1.0]}, "ωB97M-V_log10_chance_per_collision": [-8.3, -8.2, -8.0, -7.9], "ωB97M-V_limited_at_300_°C_by": "a saddle", "ωB97M-V_tunnelling_factor_at_the_highest_saddle": [1.0, 1.0, 1.0, 1.0]}, "doubts": ["An open 5d shell has strong spin–orbit coupling, which is left out, and can move these energies by tens of kJ/mol.", "Some of these results are doubtful; see the notes after them."], "notes_on_the_results": {"doubts": ["Its highest saddle lies below the free reactants in electronic energy, where transition-state theory overstates the rate. No barrier was sought on the way into the complex before it."]}, "run_times": ["search over shapes, conformers and spins, with the learned potential OrbMol-v2, 4 runs (5 to 14 atoms): 15 to 33 s each on 4 vCPUs (AMD EPYC, Intel Xeon).", "ωB97X-D3(BJ) relaxations and vibrations, and single points in four functionals, in PySCF, 2 runs (6 to 14 atoms): 5,411 to 6,955 s each on 16 vCPUs (AMD EPYC, Intel Xeon).", "ωB97X-D3(BJ) relaxations and vibrations, and single points in four functionals, in PySCF, 2 runs (5 to 13 atoms): 60 to 245 s each on 4 vCPUs (AMD EPYC).", "search for a reaction's path, with the learned potential OrbMol-v2, 2 runs (19 atoms): 623 to 751 s each on 16 vCPUs (AMD EPYC).", "ωB97X-D3(BJ) saddle search and vibrations, and single points in four functionals, in PySCF (19 atoms): 43,281 s on 16 vCPUs (AMD EPYC).", "ωB97X-V saddle search and vibrations, and single points in four functionals, in PySCF (19 atoms): 10,223 s on 32 vCPUs (AMD EPYC).", "ωB97X-D3(BJ) relaxation of a complex, its vibrations, and single points in four functionals, in PySCF (19 atoms): 14,381 s on 16 vCPUs (AMD EPYC)."]}